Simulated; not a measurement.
{"formula": "Ca5Pd6Si6", "space_group": "Im-3m", "property": "plasma frequency and Fermi velocity", "method": {"name": "r²SCAN", "program": "The DFT code and BoltzTraP2 26.3.1", "known_error": "In our tests on 28 metals, its plasma frequencies missed the measured ones by 13% in the median and were mostly too high, most of all in the magnets Fe and FeSn, at 1.7 and 2.6 times the measured."}, "notes": ["BoltzTraP2 interpolated the bands from 72 irreducible k-points. The sums over the Fermi surface are at 300 K, without spin–orbit coupling. The plasma frequency is Drude's, unscreened. All electrons are taken to have one mean free path λ, which isn't calculated. Correlations that make electrons heavier are left out."], "values": {"plasma_frequency_eV": 3.8, "rms_fermi_velocity_1e5_m_per_s": 5.79, "resistivity_times_mean_free_path_1e-16_ohm_m2": 21.2}, "structure": {"cell": {"a": 8.682}, "sites": [["Ca", "2a", 0, 0, 0], ["Ca", "8c", 0.25, 0.25, 0.25], ["Pd", "12d", 0.25, 0, 0.5], ["Si", "12e", 0.3573, 0, 0]], "relaxed_in": "r²SCAN", "starting_structure": "a guess, made by putting other elements into another crystal's structure, and relaxing or resizing it with learned potentials"}, "ground_state": {"method": "r²SCAN", "program": "dft", "energy_above_hull_meV_per_atom": 0, "magnetic_order": "none"}, "notes_on_the_results": {"notes": ["On their own k-mesh, these sums have 0.32 states per eV and atom at the Fermi level."]}, "run_times": {"this_property": ["r²SCAN single point with band energies (17 atoms, 6×6×6 k-mesh, bands at 16 k-points): 19 s on 4 vCPUs (AMD EPYC).", "r²SCAN single point with band energies, 4 runs (17 atoms, 6×6×6 k-mesh): from 11 s (bands at 35 k-points) to 28 s (bands at 320 k-points) on 16 vCPUs (AMD EPYC), summing to 75 s.", "BoltzTraP2, band interpolation and Boltzmann transport, 3 runs (17 atoms, 3 bands): from 4 s (16 irreducible k-points) to 5 s (72 irreducible k-points) on 4 vCPUs (AMD EPYC), summing to 14 s.", "Together these used 22 vCPU-minutes."]}}